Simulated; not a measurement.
{"material": "Pnma NaMgF₃(001) on F-43m GaP(110)", "family": "junctions of semiconductors and insulators", "design": {"substrate": "GaP", "film": "NaMgF3", "fit": 1}, "method": "One abrupt interface between two stoichiometric slabs in vacuum, at 0 K, with the film strained to the substrate. Indices are on the axes of each space group's standard setting. Each crystal was relaxed beforehand in r²SCAN+rVV10 in VASP. The learned potential PET-MAD ranked its faces and endings, and with D3 chose the arrangement, and but for magnetic metals and some other magnets set the film's thinning and inner displacements and each slab's far face, which DFT holds as they are. r²SCAN+rVV10 in our DFT code (PAW, 480 eV, dipole correction) relaxed up to 6 Å on each side of the interface, and the same atoms of each slab alone, for up to three pairs of endings. The values are those of the pair with the highest work of separation less the cost of its two cuts, which is the potential's less what the bare slabs gain in DFT. Band edges are those of the unstrained bulk crystals in HSE06, plus any spin–orbit shift from r²SCAN in VASP, lined up by the atoms' potentials in each slab's middle, and followed to the interface along any field there.", "check_against_measurements": {"summary": "The valence offsets were compared with published measurements on 103 pairs, whatever face was measured, and the conduction offsets on 40, many of them derived from measured gaps. They were 0.91 and 0.93 eV off (root mean square). Half of the valence offsets were within 0.38 eV, but 19 missed by over 1 eV, and the worst by 3.9 eV. Sorted afterwards, those with a face that is said to be made neutral by a partly filled plane, or with a warning of a field, did no better than predicting no change, and those with a gap of over 6 eV were about 1.2 eV off. The work and the dipole are unchecked. About a fifth of the library was added after this comparison: most of its magnets, ordered alloys and semimetals, every crystal of over 24 atoms, and those with Pr, Nd or a noble gas.", "properties": {"valence offset": {"bar": "missed, with a mean error in a change of 0.92 eV, against a bar of 0.35 and 1.76 for predicting no change", "least_change_taken_as_resolved": "0.95 eV"}, "conduction offset": {"bar": "missed, with a mean error in a change of 0.70 eV, against a bar of 0.35 and 1.42 for predicting no change", "least_change_taken_as_resolved": "0.95 eV"}}}, "known_limit": "Our DFT code often warns that a k-mesh, which is shifted off Γ, lacks the crystal's symmetry. For 107 bulk crystals with that warning, the HSE06 gaps were within 0.1 eV of VASP's. Its effect on the slabs is untested.", "warnings": ["Nothing tests how far the two crystals would react in time, or whether this interface could be grown. Other faces, endings or oxygen contents can give very different values."], "substrate": {"formula": "GaP", "space_group": "F-43m", "lattice_lengths_A": [5.434, 5.434, 5.434], "face": "(110)", "cells_in_the_ending": 1, "outer_planes_before_relaxing": "GaP, GaP at 1.9 Å", "on_the_relaxed_bare_face": "each element's outermost atom lies at a depth of 0.0 Å for P and 0.6 Å for Ga", "hse06_gap_eV": 2.21, "r2scan_rvv10_gap_without_spin_orbit_coupling_eV": 1.79, "spin_orbit_coupling_included": true, "bare_ionisation_energy_eV": 5.75, "bare_electron_affinity_eV": 3.54}, "film": {"formula": "NaMgF3", "space_group": "Pnma", "lattice_lengths_A": [5.442, 7.553, 5.269], "face": "(001)", "cells_in_the_ending": 1, "outer_planes_before_relaxing": "F₂, F at 0.5 Å, Na₂Mg₂ at 1.0 Å, F at 1.6 Å", "on_the_relaxed_bare_face": "each element's outermost atom lies at a depth of 0.0 Å for F, 0.5 Å for Na and 0.9 Å for Mg", "note": "The lattice lengths are the unstrained crystal's, and the bare levels the strained film's.", "hse06_gap_eV": 9.61, "r2scan_rvv10_gap_without_spin_orbit_coupling_eV": 8.16, "spin_orbit_coupling_included": false, "bare_ionisation_energy_eV": 10.22, "bare_electron_affinity_eV": 0.61}, "fit": "1 cell of NaMgF₃(001) on 2 of GaP(110), with [100] along [001], in 41.8 Å² and 110 atoms; the film is strained by +1.8% and −0.1% in the plane and −0.5% along its normal", "values": {"valence_offset_eV": -6.1, "conduction_offset_eV": 1.29, "work_of_separation_J_per_m2": 0.83, "shortest_distance_across_A": 2.01, "interface_dipole_eV": -1.64, "alignment": "straddling (type I), with the lower conduction edge in GaP and the higher valence edge in GaP"}, "standard_errors": {}, "definitions": {"valence_offset_eV": "The film's valence edge less the substrate's.", "conduction_offset_eV": "The film's conduction edge less the substrate's.", "work_of_separation_J_per_m2": "The energy to part the interface into two relaxed slabs, with the film still strained.", "shortest_distance_across_A": "The shortest distance between an atom of the substrate and one of the film.", "interface_dipole_eV": "How far joining raises the film's levels against the substrate's, from where a common vacuum level puts them."}, "search": ["the learned potential PET-MAD, with D3's dispersion, relaxed 32 placings, and has a work of separation of 0.88 J/m² for this one", "GaP ends, before relaxing and in one cell of its face, in GaP, GaP at 1.9 Å", "NaMgF₃ ends, before relaxing and in one cell of its face, in F₂, F at 0.5 Å, Na₂Mg₂ at 1.0 Å, F at 1.6 Å"], "other_endings": [], "bonding": "shortest distance across 2.01 Å (F–Ga, the film's atom first); contacts within 1.17 times their covalent radii and 0.7 Å of both atoms' shortest: F–Ga 4.8 per nm² at 2.01 Å, Na–P 4.8 per nm² at 2.88–2.90 Å", "structure": {"cell_A": [[0.0, 5.434, 0.0], [-7.685, 0.0, 0.0], [0.0, 0.0, 50.4]], "symbols": "Ga P Ga P Ga P Ga P Ga P Ga P Ga P Ga P Ga P Ga P Ga P Ga P Ga P Ga P Ga P Ga P Ga P Ga P Ga P Ga P F F F Na Mg Mg Na F F F F F F Na Mg Mg Na F F F F F F Na Mg Mg Na F F F F F F Na Mg Mg Na F F F F F F Na Mg Mg Na F F F F F F Na Mg Mg Na F F F F F F Na Mg Mg Na F F F", "substrate_atoms": 40, "positions_from_the_learned_potential_A": [[-1.93, 2.34, 7.37], [-3.85, 1.2, 6.77], [-3.84, 0.0, 8.82], [-1.92, 4.08, 8.91], [-1.92, 2.7, 10.83], [-3.84, 1.34, 10.8], [-3.84, 0.0, 12.73], [-1.92, 4.08, 12.73], [-1.92, 2.72, 14.65], [-3.84, 1.36, 14.65], [-3.84, 0.0, 16.58], [-1.92, 4.08, 16.58], [-1.92, 2.72, 18.5], [-3.84, 1.36, 18.5], [-3.84, 5.42, 20.41], [-1.92, 4.07, 20.42], [-1.92, 2.71, 22.36], [-3.84, 1.36, 22.31], [-3.81, 5.23, 24.03], [-1.91, 3.91, 24.34], [-5.77, 2.34, 7.37], [-0.01, 1.2, 6.77], [-0.0, 0.0, 8.82], [-5.77, 4.08, 8.91], [-5.76, 2.7, 10.83], [-0.0, 1.34, 10.8], [0.0, 0.0, 12.73], [-5.76, 4.08, 12.73], [-5.76, 2.72, 14.65], [0.0, 1.36, 14.65], [0.0, 0.0, 16.58], [-5.76, 4.08, 16.58], [-5.76, 2.72, 18.5], [0.0, 1.36, 18.5], [-7.68, 5.42, 20.41], [-5.76, 4.06, 20.42], [-5.76, 2.72, 22.39], [-7.68, 1.36, 22.31], [-0.01, 5.23, 24.03], [-5.76, 3.98, 24.35], [-3.88, 3.91, 43.63], [-7.56, 3.91, 43.63], [-1.88, 1.96, 43.23], [-5.73, 4.95, 42.86], [-0.02, 2.28, 42.67], [-3.74, 2.29, 42.67], [-1.88, 4.91, 43.08], [-5.72, 1.92, 42.67], [-3.55, 0.55, 41.74], [-0.22, 0.55, 41.74], [-3.49, 3.19, 41.0], [-0.27, 3.19, 41.01], [-5.72, 4.7, 40.59], [-1.88, 1.89, 40.1], [-7.64, 4.9, 40.1], [-3.81, 4.9, 40.1], [-5.72, 2.46, 40.02], [-1.88, 5.08, 39.64], [-4.18, 1.09, 39.03], [-7.27, 1.09, 39.03], [-4.19, 3.83, 38.48], [-7.26, 3.83, 38.48], [-1.88, 2.37, 37.93], [-5.72, 5.22, 37.52], [-7.65, 2.21, 37.44], [-3.8, 2.21, 37.44], [-1.88, 4.63, 37.36], [-5.73, 2.04, 36.95], [-3.42, 0.59, 36.4], [-0.35, 0.59, 36.4], [-3.42, 3.3, 35.86], [-0.34, 3.31, 35.86], [-5.73, 4.76, 35.31], [-1.88, 1.91, 34.89], [-7.64, 4.92, 34.82], [-3.8, 4.92, 34.82], [-5.72, 2.5, 34.74], [-1.88, 5.08, 34.33], [-4.18, 1.11, 33.78], [-7.26, 1.11, 33.78], [-4.19, 3.83, 33.23], [-7.26, 3.83, 33.24], [-1.88, 2.37, 32.69], [-5.72, 5.22, 32.27], [-7.65, 2.21, 32.2], [-3.8, 2.21, 32.2], [-1.88, 4.63, 32.12], [-5.73, 2.04, 31.7], [-3.48, 0.55, 31.18], [-0.29, 0.55, 31.18], [-3.48, 3.27, 30.56], [-0.29, 3.28, 30.56], [-5.72, 4.75, 29.84], [-1.88, 1.93, 29.63], [-7.66, 4.93, 29.56], [-3.78, 4.93, 29.56], [-5.72, 2.4, 29.51], [-1.88, 5.08, 29.19], [-4.01, 1.19, 28.58], [-7.45, 1.19, 28.58], [-3.95, 4.03, 27.78], [-7.51, 4.04, 27.77], [-1.88, 2.22, 27.3], [-5.72, 5.26, 26.99], [-7.64, 2.29, 26.96], [-3.81, 2.29, 26.96], [-1.89, 5.13, 26.95], [-5.73, 2.15, 26.95], [-3.71, 0.78, 25.75], [-0.09, 0.78, 25.75]], "relaxed_positions_A": [[-1.93, 2.34, 7.37], [-3.85, 1.2, 6.77], [-3.84, 0.0, 8.82], [-1.92, 4.08, 8.91], [-1.92, 2.7, 10.83], [-3.84, 1.34, 10.8], [-3.84, 0.0, 12.73], [-1.92, 4.08, 12.73], [-1.92, 2.72, 14.65], [-3.84, 1.36, 14.65], [-3.84, 0.0, 16.58], [-1.92, 4.08, 16.58], [-1.92, 2.72, 18.5], [-3.84, 1.36, 18.5], [-3.84, 5.42, 20.41], [-1.92, 4.06, 20.43], [-1.92, 2.7, 22.37], [-3.84, 1.36, 22.33], [-3.82, 5.21, 24.04], [-1.92, 3.9, 24.39], [-5.77, 2.34, 7.37], [-0.01, 1.2, 6.77], [-0.0, 0.0, 8.82], [-5.77, 4.08, 8.91], [-5.76, 2.7, 10.83], [-0.0, 1.34, 10.8], [0.0, 0.0, 12.73], [-5.76, 4.08, 12.73], [-5.76, 2.72, 14.65], [0.0, 1.36, 14.65], [0.0, 0.0, 16.58], [-5.76, 4.08, 16.58], [-5.76, 2.72, 18.5], [0.0, 1.36, 18.5], [-7.68, 5.42, 20.41], [-5.76, 4.06, 20.43], [-5.76, 2.72, 22.39], [-7.68, 1.36, 22.33], [-0.01, 5.21, 24.04], [-5.76, 3.95, 24.39], [-3.89, 3.96, 43.62], [-7.57, 3.96, 43.62], [-1.89, 2.0, 43.22], [-5.73, 5.0, 42.85], [-0.02, 2.33, 42.66], [-3.75, 2.33, 42.66], [-1.89, 4.96, 43.07], [-5.73, 1.97, 42.66], [-3.55, 0.6, 41.73], [-0.22, 0.6, 41.73], [-3.5, 3.24, 40.99], [-0.28, 3.24, 41.0], [-5.73, 4.75, 40.58], [-1.89, 1.94, 40.09], [-7.65, 4.95, 40.09], [-3.81, 4.95, 40.09], [-5.73, 2.5, 40.0], [-1.89, 5.13, 39.63], [-4.19, 1.14, 39.02], [-7.28, 1.14, 39.02], [-4.19, 3.88, 38.47], [-7.27, 3.87, 38.47], [-1.89, 2.42, 37.92], [-5.73, 5.27, 37.5], [-7.65, 2.26, 37.43], [-3.81, 2.26, 37.43], [-1.89, 4.68, 37.35], [-5.73, 2.09, 36.93], [-3.43, 0.64, 36.39], [-0.35, 0.64, 36.38], [-3.43, 3.35, 35.84], [-0.35, 3.36, 35.85], [-5.73, 4.81, 35.3], [-1.89, 1.96, 34.88], [-7.65, 4.97, 34.8], [-3.81, 4.97, 34.8], [-5.73, 2.55, 34.73], [-1.89, 5.13, 34.31], [-4.19, 1.16, 33.76], [-7.27, 1.16, 33.76], [-4.19, 3.88, 33.22], [-7.27, 3.87, 33.22], [-1.89, 2.42, 32.67], [-5.73, 5.27, 32.26], [-7.65, 2.26, 32.18], [-3.81, 2.26, 32.18], [-1.89, 4.68, 32.11], [-5.73, 2.09, 31.69], [-3.49, 0.59, 31.19], [-0.29, 0.59, 31.19], [-3.47, 3.33, 30.56], [-0.31, 3.33, 30.56], [-5.73, 4.81, 29.87], [-1.89, 2.0, 29.58], [-7.67, 4.99, 29.55], [-3.79, 4.99, 29.55], [-5.73, 2.46, 29.45], [-1.89, 5.12, 29.18], [-3.99, 1.25, 28.58], [-7.47, 1.25, 28.58], [-3.97, 4.07, 27.79], [-7.5, 4.07, 27.79], [-1.89, 2.26, 27.29], [-5.73, 5.33, 26.94], [-7.65, 2.35, 26.92], [-3.81, 2.35, 26.92], [-1.9, 5.24, 26.94], [-5.73, 2.19, 26.98], [-3.72, 0.8, 25.77], [-0.08, 0.8, 25.77]], "largest_force_eV_per_A": 0.064}, "run_times": ["structure search with the learned potential PET-MAD and D3 (110 atoms): 328 s on 16 vCPUs (AMD EPYC).", "r²SCAN+rVV10 potentials and edges of a bulk crystal in our DFT code, 2 runs (2 to 20 atoms): 3 to 5 s each on 16 vCPUs (AMD EPYC).", "HSE06 band edges of a bulk crystal in our DFT code, 2 runs (2 to 20 atoms): 8 to 13 s each on 16 vCPUs (AMD EPYC, Intel Xeon).", "r²SCAN+rVV10 relaxation of a slab in our DFT code, 3 runs (40 to 110 atoms): 28 to 323 s each on 16 vCPUs (Intel Xeon).", "r²SCAN+rVV10 single point of a slab in our DFT code, 3 runs (40 to 110 atoms): 36 to 184 s each on 16 vCPUs (Intel Xeon)."]}